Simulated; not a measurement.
{"formula": "Na9GdSi4S12", "space_group": "C2", "property": "magnetic ordering temperature, exchange couplings and magnons", "method": {"name": "r²SCAN fit to collinear orders' energies, with a classical Monte Carlo", "program": "The DFT code and UppASD 6.0.2", "known_error": "Our tests had too few crystals with such spins to give its error."}, "notes": ["These values belong to the calculated collinear order, which may well not be the real one, and another order would have others.", "The couplings are from the energies of collinear orders, with the relaxed crystal held. 10 runs were made, in cells of up to 52 atoms. The k-meshes have 12 points.", "The model leaves out anisotropy, which can hold a collinear order against a small gain.", "The Curie–Weiss temperature is much rougher than an ordering temperature, and can have the wrong sign where couplings compete.", "A coupling's neighbours are the number of such pairs that an atom of its first site has, on average.", "With the same couplings, quantum spins S would have mean-field and Curie–Weiss temperatures (S + 1)/S times as large as these classical ones.", "The model leaves out the spins' dipolar energy, which matters where they order at a few kelvin.", "The remaining notes are on the crystal's structure and ground state.", "The gap in r²SCAN is typically 20 to 30% too narrow, by our tests.", "r²SCAN can choose the wrong magnetic order, or give one to a crystal that really has none."], "caution": "Some of these results are doubtful; see the notes after them.", "values": {"curie_temperature_K": null, "mean_field_temperature_K": null, "curie_weiss_temperature_K": -0.18, "model_keeps_the_order": false, "magnon_bandwidth_meV": null, "mean_spins_with_what_they_induce_μB": {"Gd": 7.0}, "chief_couplings": [{"pair": "Gd–Gd", "distance_Å": 6.68, "neighbours": 2, "J_meV": -0.02}, {"pair": "Gd–Gd", "distance_Å": 9.34, "neighbours": 4, "J_meV": 0.0}]}, "structure": {"cell": {"a": 14.687, "b": 11.531, "c": 6.682, "beta": 98.63}, "sites": [["Na", "2a", 0, 0, 0], ["Na", "2a", 0, 0.3177, 0], ["Na", "2b", 0, 0.8426, 0.5], ["Na", "4c", 0.2453, 0.1676, 0.2391], ["Na", "4c", 0.2473, 0.9856, 0.7535], ["Na", "4c", 0.2484, 0.8415, 0.2533], ["Gd", "2b", 0, 0.4977, 0.5], ["Si", "4c", 0.0788, 0.6662, 0.0233], ["Si", "4c", 0.0796, 0.1615, 0.533], ["S", "4c", 0.1176, 0.3236, 0.3952], ["S", "4c", 0.1176, 0.5113, 0.8742], ["S", "4c", 0.1194, 0.6545, 0.3465], ["S", "4c", 0.1262, 0.817, 0.8945], ["S", "4c", 0.1267, 0.0149, 0.3864], ["S", "4c", 0.1268, 0.1644, 0.8472]], "relaxed_in": "r²SCAN", "starting_structure": "a guess, made by putting other elements into another crystal's structure, and relaxing or resizing it with learned potentials"}, "ground_state": {"method": "r²SCAN", "program": "dft", "energy_above_hull_meV_per_atom": 0, "magnetic_order": "ferromagnetic", "kind_of_order_is_decided_in_this_method": false}, "notes_on_the_results": {"notes": ["They are fitted to E = −Σ J e·e over pairs of unit vectors, so a positive J favours parallel spins. There are 2 couplings, out to 9.3 Å, which take in those of longer bonds. The fit misses the energies by 0.00 meV per spin, where those energies span 0.05 meV per spin.", "All of one atom's couplings add up to: Gd −0.05 meV.", "Cooled in UppASD, the model ends in another collinear order, 0.05 meV per spin below this order. In that state the Gd–Gd pairs at 6.68 Å that are parallel in this order have a mean cosine of −1.00, and the Gd–Gd pairs at 9.34 Å that are parallel in this order have a mean cosine of −1.00.", "In a classical Monte Carlo (UppASD) the cooled state orders at 0.06 K, against 0.18 K in mean field. Since that state isn't the collinear order that was calculated, neither of its temperatures is given as a value.", "The remaining notes are on the crystal's structure and ground state.", "The magnetic order is undecided, since the lowest states are too close to rank with confidence."]}, "run_times": {"this_property": ["r²SCAN single point, 10 runs (52 atoms, 12 k-points, spin-polarised): 12 to 37 s each on 16 vCPUs, summing to 3.4 min.", "UppASD, classical Heisenberg Monte Carlo temperature scan with the model's ground state (1 spin and 3 couplings per cell, supercells of some thousands of spins): 25 s on 16 vCPUs (Intel Xeon).", "Together these used 61 vCPU-minutes."]}}